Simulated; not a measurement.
{"reaction": "TiF4 + AlH3 → TiHF3 + AlH2F", "what": "Exchange of ligands in the gas: F on Ti changes places with H on the Al of AlH3.", "about": "One reaction of two uncharged molecules in the gas. The first is a precursor for atomic layer or chemical vapour deposition, a fragment of one or the product of its earlier exchanges, and the other a co-reactant, etchant, by-product or radical that it may meet. Such reactions run where doses overlap, and are only analogues of those on a surface. The reaction was listed by rule, so the same pair may react faster in another way, and its molecules may never have been made. Each is taken as a monomer, though some, such as BH3 and many of Al's, dimerise. Formulas show which atoms are joined, and no multiple bonds.", "method": {"program": "PySCF 2.15.1, in Gaussian basis sets with density fitting. Elements beyond Kr have scalar-relativistic core potentials, and lighter ones no relativity.", "search": "The learned potential OrbMol-v2 searched each molecule's shapes, conformers and spins. It sought the path from random guesses with the bonds half made, and by drawing the free molecules together, and followed each saddle down on both sides. Isomers of one complex are taken to interconvert freely.", "structures": "The lowest few forms of each molecule and the lowest path's saddles were relaxed in ωB97X-D3(BJ), in def2-TZVP with def2-SVP on C and H. So were that path's intermediates, and the reactants' complex and the deepest one where the potential binds them by over 34 kJ/mol, in one whole spin. That functional also gave the harmonic vibrations (by finite differences), the dipoles, the Mayer bond orders and the Hirshfeld charges, whose free atoms are spherical, spin-restricted Hartree–Fock ones.", "energies": "Single points on those structures in def2-TZVPD, with no counterpoise correction. ωB97M-V is the main method, and each molecule has the spin that is lowest in it. Open shells are unrestricted, and so is a singlet saddle, pair's complex or molecule with a partly filled d shell, where ωB97X-D3(BJ) finds that lower. Those states were tested for stability only in that functional, from which the others start. The d⁰ molecules of Cr, Ru and Os were tested too, unless a doubt says otherwise, but are taken as open shells only where all four functionals prefer that by 8 kJ/mol or more, since exact exchange favours it. Other singlet molecules are restricted and untested. r²SCAN has no exact exchange, and usually puts barriers too low. Spin–orbit coupling is left out, but for the levels of free O, OH and halogen atoms, which are from separate first-order PBE0 runs in our DFT code.", "CCSD(T)": "On restricted Hartree–Fock orbitals with a frozen core, in def2-TZVPP, plus MP2's change on going to def2-QZVPP. It isn't extrapolated to a complete basis. Transition metals' outer s and p shells, and the d shells of Ga to Br and In to I, are correlated in these valence bases with no counterpoise correction, which overbinds their saddles and complexes (by up to 26 kJ/mol, or 39%, in a few tests in MP2).", "thermal_terms": "Ideal gases at 1 bar, of rigid rotors with unscaled harmonic vibrations, each in one conformer. The entropy of modes under about 100 cm⁻¹ is damped by Grimme's formula. All the methods share these terms.", "rates": "Transition-state theory from the free reactants over each saddle, with Eckart's tunnelling. That is in series with their meeting, as hard spheres 5 Å across, and with the products' parting, by detailed balance with such a meeting (or for a single product, with its falling apart at kT/h). They're forward rates, in the limit of high pressure, with any complex in a steady state. An error of 10 kJ/mol changes one eightfold at 300 °C. The shared entropies' error can be tenfold too, and isn't in the spread."}, "known_errors": ["Against measurements on small molecules, ωB97M-V missed three of our five marks. Its reaction enthalpies are off by 7 kJ/mol on average (8%) in 27 cases with no transition metal, which passed, and by 20 (24%) in 14 with one, which missed. Its 16 rates of abstraction are off threefold on average, which passed. Its 12 other rates are off twentyfold, and their changes between like cases by 106%, which missed. The worst are its only two of transition metals: Ti(NMe2)4 with NH3 is ten million times too slow, for no known reason, and Fe(CO)4 with H2, which changes spin, 20,000 times too fast. Its 20 activation energies are off by 7 kJ/mol (42%), which missed. In that order CCSD(T), which lacks that Ti case, is off by 6%, 16%, elevenfold, eightfold and 21%. Four more cases have no calculated rate. Nearly all the rates are of silanes and germanes, and none is of Mo, W, Ru, Rh or Ir, nor of an exchange between centres, a silylation, an addition to an oxo or a transfer of O.", "In 47 random cases with a rate, most of them small, a separate search from other random starts gave one over ten times higher in 1 (2%), by 300,000 times, and over ten times lower in 2.", "DFT refines only the potential's lowest saddle for a stage, unless that fails. "], "molecules": {"TiF4": {"spin": "singlet", "reacting_bonds": ["Ti–F 1.74 Å, order 0.98"], "dipole_D": 0.0, "symmetry_number": 12}, "AlH3": {"spin": "singlet", "reacting_bonds": ["Al–H 1.59 Å, order 0.95"], "charges_e": ["Al +0.49"], "dipole_D": 0.0, "symmetry_number": 6}, "TiHF3": {"spin": "singlet", "reacting_bonds": ["Ti–H 1.67 Å, order 0.97"], "dipole_D": 0.28, "symmetry_number": 3}, "AlH2F": {"spin": "singlet", "reacting_bonds": ["Al–F 1.66 Å, order 1.08"], "charges_e": ["Al +0.61"], "dipole_D": 1.37, "symmetry_number": 2}}, "reaction_enthalpy_at_298_K_kJ_mol": {"ωB97M-V": 2.5, "PW6B95-D3(BJ)": 7.5, "PBE0-D3(BJ)": 13.4, "r²SCAN-D4": 20.7, "CCSD(T)": 3.2, "range": "18.2 kJ/mol, 192% of their mean size", "signs": "agree"}, "of_which_zero_point_kJ_mol": 2.3, "reaction_entropy_at_298_K_J_mol_K": 26.2, "ωB97M-V_reaction_free_energy_at_1_bar_kJ_mol": {"100 °C": -7.2, "200 °C": -9.8, "300 °C": -12.4, "400 °C": -14.9}, "paths": [{"whole_spin": "singlet", "tries": 216, "path": "The lowest found. A lower one may exist.", "stages": [{"no_barrier": "On the potential the free reactants can fall together into an intermediate with both the old and the new bonds with no barrier. ωB97X-D3(BJ) single points at 23 places on that approach, from +0 to -107 kJ/mol over those molecules in their lowest spins, show none over 4 kJ/mol, though one between two of them wouldn't show, and that functional and basis tend to bind more than ωB97M-V does."}, {"saddle_between": "an intermediate with both the old and the new bonds and the products' complex, by descents in DFT", "imaginary_mode_cm-1": "70i", "enthalpy_over_the_free_reactants_at_298_K_kJ_mol": {"ωB97M-V": -60.3, "PW6B95-D3(BJ)": -68.9, "PBE0-D3(BJ)": -65.5, "r²SCAN-D4": -70.1, "CCSD(T)": -71.8, "range": "11.5 kJ/mol, 17% of their mean size", "signs": "agree"}, "of_which_zero_point_kJ_mol": 15.4, "entropy_at_298_K_J_mol_K": -143.4, "parting": ["Ti–F 2.93 Å, order 0.06", "Al–H 1.69 Å, order 0.52"], "forming": ["Ti–H 1.88 Å, order 0.43", "Al–F 1.67 Å, order 1.02"], "other_bonds_between_the_two": ["Ti–Al 2.67 Å, order 0.42", "Ti–H 1.88 Å, order 0.43"], "charge_on_the_first_reactants_atoms_e": -0.2, "structure_Å": "Ti 0.00 0.00 0.00; F -0.55 -0.18 1.65; F -1.92 2.19 -0.28; F 0.67 -1.50 -0.56; F 1.26 1.21 0.11; Al -2.00 1.00 -1.45; H -1.80 -0.34 -0.43; H -0.34 0.79 -1.68; H -2.97 0.92 -2.67"}], "lowest_complexes_found": [{"what": "the products' complex", "enthalpy_over_the_free_reactants_at_298_K_kJ_mol": {"ωB97M-V": -112.1, "PW6B95-D3(BJ)": -107.9, "PBE0-D3(BJ)": -95.9, "r²SCAN-D4": -98.1, "range": "16.2 kJ/mol, 16% of their mean size", "signs": "agree"}, "entropy_at_298_K_J_mol_K": -129.4, "parting": ["Ti–F 2.02 Å, order 0.38", "Al–H 3.78 Å, order 0.00"], "forming": ["Ti–H 1.65 Å, order 0.98", "Al–F 1.80 Å, order 0.61"], "other_bonds_between_the_two": ["F–Al 1.83 Å, order 0.56"], "charge_on_the_first_reactants_atoms_e": -0.08}, {"what": "an intermediate with both the old and the new bonds", "enthalpy_over_the_free_reactants_at_298_K_kJ_mol": {"ωB97M-V": -86.6, "PW6B95-D3(BJ)": -91.5, "PBE0-D3(BJ)": -87.5, "r²SCAN-D4": -94.4, "range": "7.8 kJ/mol, 9% of their mean size", "signs": "agree"}, "entropy_at_298_K_J_mol_K": -131.6, "parting": ["Ti–F 2.02 Å, order 0.37", "Al–H 1.74 Å, order 0.41"], "forming": ["Ti–H 1.82 Å, order 0.56", "Al–F 1.79 Å, order 0.63"], "other_bonds_between_the_two": ["Ti–Al 2.88 Å, order 0.23"], "charge_on_the_first_reactants_atoms_e": -0.06}]}], "rates": {"°C": [100, 200, 300, 400], "log10_rate_constant_cm3_per_molecule_and_s": {"ωB97M-V": [-9.4, -9.3, -9.3, -9.4], "PW6B95-D3(BJ)": [-9.5, -9.4, -9.4, -9.3], "PBE0-D3(BJ)": [-10.0, -9.7, -9.5, -9.5], "r²SCAN-D4": [-11.0, -10.3, -9.9, -9.7], "CCSD(T)": [-9.4, -9.3, -9.3, -9.3], "range": [1.6, 1.0, 0.6, 0.4]}, "ωB97M-V_log10_chance_per_collision": [0.0, 0.0, -0.1, -0.2], "ωB97M-V_limited_at_300_°C_by": "the reactants' meeting, so this is only a ceiling, and the need to line up can make the real rate far lower", "ωB97M-V_tunnelling_factor_at_the_highest_saddle": [1.0, 1.0, 1.0, 1.0]}, "doubts": ["Some of these results are doubtful; see the notes after them."], "notes_on_the_results": {"doubts": ["Its highest saddle lies below the free reactants in electronic energy, where transition-state theory overstates the rate."]}, "run_times": ["search over shapes, conformers and spins, with the learned potential OrbMol-v2, 4 runs (4 to 5 atoms): 10 to 18 s each on 4 vCPUs (AMD EPYC, Intel Xeon).", "ωB97X-D3(BJ) relaxations and vibrations, and single points in four functionals, in PySCF (5 atoms): 105 s on 8 vCPUs (AMD EPYC).", "ωB97X-D3(BJ) relaxations and vibrations, and single points in four functionals, in PySCF, 3 runs (4 to 5 atoms): 15 to 113 s each on 4 vCPUs (AMD EPYC).", "search for a reaction's path, with the learned potential OrbMol-v2, 2 runs (9 atoms): 205 to 230 s each on 16 vCPUs (AMD EPYC, Intel Xeon).", "ωB97X-D3(BJ) single points along a path, in PySCF (9 atoms): 175 s on 8 vCPUs (AMD EPYC).", "ωB97X-D3(BJ) saddle search and vibrations, and single points in four functionals, in PySCF (9 atoms): 928 s on 8 vCPUs (AMD EPYC).", "ωB97X-D3(BJ) relaxation of a complex, its vibrations, and single points in four functionals, in PySCF, 2 runs (9 atoms): 253 to 421 s each on 8 vCPUs (AMD EPYC).", "CCSD(T) in a triple-zeta basis, and MP2 in that and a quadruple-zeta one, in PySCF (9 atoms): 929 s on 16 vCPUs (AMD EPYC).", "CCSD(T) in a triple-zeta basis, and MP2 in that and a quadruple-zeta one, in PySCF, 2 runs (5 atoms): 88 to 162 s each on 8 vCPUs (AMD EPYC).", "CCSD(T) in a triple-zeta basis, and MP2 in that and a quadruple-zeta one, in PySCF, 2 runs (4 atoms): 7 to 49 s each on 4 vCPUs (AMD EPYC)."]}